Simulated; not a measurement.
{"formula": "Sc2NbRu3", "space_group": "Cmmm", "property": "orbital make-up of the electronic states", "method": {"name": "r²SCAN, with Löwdin's projections of the states", "program": "our DFT code", "known_error": "In our tests on 61 crystals, our DFT code and VASP agreed within 0.05 eV on a centre and 1 point on a share nine times in ten, but another choice of orbitals often changes a share by 10 to 60% of itself, and typically moves a centre by 0.1 eV, or by 0.3 for an early metal's d and 0.7 for a metal's p."}, "notes": ["Our DFT code projects the states on free atoms' orbitals, made orthogonal by Löwdin's method, and our own script averages over energy, so counts and shares are approximate.", "A shell's centre is the mean energy of the middle 80% of its filled states, over all its element's atoms, and its marks are the means around their 10% and 90% points. Its count includes its share of the bonds, so a formally empty shell has one too.", "Energies are from the Fermi level, and states are counted down to −12 eV, or −17 for Sc 3d and Nb 4d. A shell may have gaps between its marks, so its centre is a mean and needn't be a level. Weight in a distant band can pull a mark far out, and the centre too.", "Densities of states are of both spins, and are converged to about 5%, except beside narrow peaks and in dips. Those at the Fermi level are averaged over about 0.1 eV, so beside a steep edge they take in its tail.", "The rest of the states lies in shells that aren't named, such as most elements' outer s, or in no orbital, as between the atoms. Most metals' empty p shells aren't projected on, so their neighbours' counts and shares take in part of that weight.", "The d shell of Sc is wide enough to take in part of the neighbours' states, so its weight in the filled states and at the Fermi level can be too high."], "caution": "The crystal's structure or ground state is in some doubt; see the notes after the results.", "values": {"filled_shells": {"Sc 3d": {"electrons_per_atom": 1.8, "centre_eV": -2.08, "lower_mark_eV": -3.8, "upper_mark_eV": -0.6}, "Nb 4d": {"electrons_per_atom": 4.0, "centre_eV": -2.95, "lower_mark_eV": -4.3, "upper_mark_eV": -0.9}, "Ru 4d": {"electrons_per_atom": 7.4, "centre_eV": -2.28, "lower_mark_eV": -3.8, "upper_mark_eV": -0.9}}, "states_at_the_fermi_level_per_eV_per_atom": 0.29, "mean_states_per_eV_per_atom_in_ranges_from_the_fermi_level": {"−1.5 to 0 eV": 1.03, "−0.3 to 0 eV": 0.34, "0 to 0.3 eV": 0.26, "0 to 1.5 eV": 0.49}, "shares_at_the_fermi_level_percent": {"Ru 4d": 33, "Sc 3d": 22, "Nb 4d": 14, "the rest": 31}, "states_at_the_fermi_level_per_eV_per_atom_of_its_element": {"Sc 3d": 0.19, "Nb 4d": 0.25, "Ru 4d": 0.19}}, "structure": {"cell": {"a": 4.496, "b": 13.469, "c": 6.386}, "sites": [["Sc", "2a", 0, 0, 0], ["Sc", "2d", 0, 0, 0.5], ["Sc", "4i", 0, 0.3338, 0], ["Nb", "4j", 0, 0.335, 0.5], ["Ru", "4l", 0, 0.5, 0.258], ["Ru", "8n", 0, 0.17, 0.2616]], "relaxed_in": "r²SCAN", "starting_structure": "a guess, made by putting other elements into another crystal's structure, and relaxing or resizing it with learned potentials"}, "ground_state": {"method": "r²SCAN", "program": "our DFT code", "energy_above_hull_meV_per_atom": 0, "magnetic_order": "none"}, "notes_on_the_results": {"notes": ["Within 1.5 eV of the Fermi level the density of states, per eV and atom and averaged over about 0.1 eV, is highest (1.90) at −1.45 eV. Within 1.5 eV of the Fermi level it is lowest (0.19) at +0.70 eV.", "The remaining notes are on the crystal's structure and ground state.", "Learned potentials relaxed some other structures of this formula and put them higher, and DFT didn't calculate them, so one may still be lower."]}, "run_times": {"this_property": ["Our DFT code, r²SCAN single point with density of states (12 atoms, 384 k-points, 2,816-point k-mesh for the density of states): 39 s on 16 vCPUs (AMD EPYC)."]}}